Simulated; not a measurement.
{"subject": "Segregation of S to the Σ5 (210)[001] symmetric tilt boundary of Ag (fcc)", "series": ["Guests at the Σ5 (210)[001] symmetric tilt boundary of Ag (fcc), in which the guest changes", "S at the grain boundaries of Ag (fcc), in which the boundary changes", "S at the Σ5 (210)[001] symmetric tilt boundary of fcc metals, in which the host changes"], "method": "Plane-wave PAW r²SCAN, at a cutoff of 420 eV, with no spin–orbit coupling, zero-point energy or entropy. The periodic cell has 116 sites and one guest for every 0.75 nm² of the boundary, 8.2 Å from its images. Its size is fixed, and its second boundary, whose atoms are held, is 13.6 Å away. The learned potential PET-MAD proposed forms at the boundary from 82 starts. r²SCAN relaxed 8 of those forms, mostly the likeliest to be lowest. The perfect crystal, in a cell of 108 sites, was searched likewise. The starts had the guest both on sites and in holes, and an atom that it replaces goes to the perfect crystal. The boundary has more symmetry than the whole cell, so some of the forms that were relaxed may be near copies. Only the lowest of any that match is listed. A guest beside a vacancy wasn't tried, and a large one may lie lower there. Relaxations ran to 0.015 eV/Å, looser than the program's default, on 5 k-points with a Gaussian smearing of 0.25 eV. Each energy is a single point on 27 k-points, at a smearing of 0.15 eV, with a search for lower electronic states, extrapolated to no smearing. In those the program solves a few k-points and interpolates to the rest, which isn't its default, and the search's trials take a coarser mesh. The other cells' meshes are about as dense. The other methods are such single points on r²SCAN's lowest structures, scaled to their own volume of Ag: PBEsol (330 eV, lengths × 0.9869) and RPBE (330 eV, lengths × 1.0255). Neighbours are an element's atoms up to 1.25 times as far as its nearest. A segregation energy is a form's energy less that of the guest's lowest form in the perfect crystal, so a negative one means that the boundary binds it. Whether the guest would dissolve or precipitate isn't tested.", "known_errors": "In our tests on 14 cases in metals, twice the area moved the lowest segregation energy by 0.04 eV on average (6% of the mean size, and at most 0.20 eV), and the change in the work of separation by 0.05 eV on average (5% of the mean size, and at most 0.39 eV). Harder searches on other potentials found a form over 0.05 eV lower, in the bulk or at the boundary, in none of 40 random cases, and on the faces in 1 of 40.", "lab_check": "This sort missed its lab check, of segregation energies in metals. Differences between guests' enthalpies in one metal were off by 0.43 eV, or 139% of their measured size. The median of three of our higher-energy boundaries stood for a polycrystal. Ours is the lowest site's energy at 0 K, while a measurement is made hot, and averages over many sites.", "clean_boundary": {"method": "r²SCAN", "crystal": "fcc", "sigma": 5, "disorientation_deg": 36.87, "energy_J_m2": 0.581, "excess_volume_A": 0.32, "work_of_separation_J_m2": 1.65, "roomiest_hole_radius_A": 2.2, "roomiest_hole_radius_in_the_bulk_A": 2.05, "repeat_in_coincidence_cells": 4, "found_by": "A search of 2,314 trials on interatomic potentials, ranked by the learned PET-MAD, varied the grains' slide, the boundary's number of atoms and its repeat, at the crystal's composition. r²SCAN relaxed the lowest candidates, and this is the lowest of those that ended soundly, or the simplest that ties with it. Another form lies within 3% of its energy."}, "in_the_perfect_crystal": [{"form": "in place of Ag", "r²SCAN": {"site_without_the_guest": {"neighbours": "12 Ag at a mean 2.90 Å", "Voronoi_volume_A3": 17.3}, "guest_to_neighbours_A": {"Ag": [2.91, 2.91, 2.91, 2.91, 2.91, 2.92, 2.92, 2.92, 2.92, 2.92, 2.92, 2.93]}, "guest_Voronoi_volume_A3": 17.5, "largest_move_of_the_host_A": 0.02, "guest_Bader_charge_e": -0.69}}, {"form": "interstitial", "r²SCAN": {"nearest_site_of_the_clean_cell_A": 2.03, "guest_to_neighbours_A": {"Ag": [2.42, 2.42, 2.42, 2.43, 2.43, 2.43]}, "guest_Voronoi_volume_A3": 14.0, "largest_move_of_the_host_A": 0.39, "guest_Bader_charge_e": -0.67, "above_the_lowest_eV": 1.46}}], "at_the_boundary": [{"form": "in place of Ag, on the plane", "r²SCAN": {"site_without_the_guest": {"neighbours": "11 Ag at a mean 2.92 Å", "Voronoi_volume_A3": 18.0}, "guest_off_that_site_A": 0.63, "guest_to_neighbours_A": {"Ag": [2.58, 2.65, 2.66, 2.71, 2.8, 2.81, 2.83, 2.86]}, "guest_Voronoi_volume_A3": 17.7, "largest_move_of_the_host_A": 0.37, "guest_Bader_charge_e": -0.7, "segregation_energy_eV": -0.57}}, {"form": "in place of Ag, 2.2 Å from the plane", "r²SCAN": {"site_without_the_guest": {"neighbours": "11 Ag at a mean 2.88 Å", "Voronoi_volume_A3": 17.6}, "guest_to_neighbours_A": {"Ag": [2.61, 2.63, 2.66, 2.72, 2.74, 2.74, 2.88, 2.9, 3.13, 3.15]}, "guest_Voronoi_volume_A3": 16.9, "largest_move_of_the_host_A": 1.3, "guest_Bader_charge_e": -0.69, "segregation_energy_eV": -0.43}}, {"form": "in place of Ag, 0.6 Å from the plane (the tightest site)", "r²SCAN": {"site_without_the_guest": {"neighbours": "10 Ag at a mean 2.81 Å", "Voronoi_volume_A3": 16.9}, "guest_to_neighbours_A": {"Ag": [2.61, 2.65, 2.75, 2.78, 2.78, 2.79, 2.81, 2.9, 2.93, 2.96]}, "guest_Voronoi_volume_A3": 16.6, "largest_move_of_the_host_A": 0.14, "guest_Bader_charge_e": -0.7, "segregation_energy_eV": -0.42}}, {"form": "in place of Ag, 0.8 Å from the plane (the roomiest site)", "r²SCAN": {"site_without_the_guest": {"neighbours": "12 Ag at a mean 3.05 Å", "Voronoi_volume_A3": 19.9}, "guest_to_neighbours_A": {"Ag": [2.77, 2.79, 2.8, 2.84, 2.84, 2.87, 2.89, 2.9, 3.24]}, "guest_Voronoi_volume_A3": 19.4, "largest_move_of_the_host_A": 0.18, "guest_Bader_charge_e": -0.71, "segregation_energy_eV": -0.34}}], "lowest_form": {"segregation_energy_eV": {"r²SCAN": -0.57, "PBEsol": -0.64, "RPBE": -0.51}, "agreement": "The methods agree on the sign. In r²SCAN, PBEsol and RPBE the boundary binds the guest. They span 0.13 eV, or 20% of the largest."}, "cohesion": {"method": "The cell is parted at the weakest cut that was found for the clean boundary (others may be as weak) by 13 Å of vacuum, with a dipole correction, and relaxed. The change in the work of separation is the guest's energy on the faces less that in its lowest form at the boundary (Rice and Wang's measure), so a positive one strengthens it and a negative one embrittles it. This is ideal brittle parting, with no plasticity, and it matters only as far as the guest gathers there. r²SCAN relaxed 5 of the potential's forms on the faces.", "lab_check": "This sort passed its lab check, of the sign of a guest's effect on cohesion in metals. Most of those measurements are loose, and the size of the change is unchecked.", "with_the_guest_in_its_lowest_form_on_or_just_under_either_face": {"form": "added, 0.7 Å beyond the outermost plane of a face", "r²SCAN": {"guest_to_neighbours_A": {"Ag": [2.55, 2.58, 2.59, 2.66, 2.82]}, "largest_move_of_the_host_A": 0.16, "guest_Bader_charge_e": -0.71, "change_in_work_function_eV": 0.38, "segregation_energy_eV": -1.4}, "change_in_work_of_separation_eV_per_guest": {"r²SCAN": -0.83, "PBEsol": -0.83, "RPBE": -0.71}, "at_this_coverage": {"r²SCAN": {"J_m2": -0.18, "percent_of_the_clean_work": -10.7}}, "agreement": "The methods agree on the sign. In r²SCAN, PBEsol and RPBE it lowers the work of separation of the boundary. They span 0.12 eV, or 14% of the largest."}, "with_the_guest_left_where_that_cut_finds_it": {"form": "in place of Ag, 0.1 Å beneath the outermost plane of a face", "r²SCAN": {"site_without_the_guest": {"neighbours": "6 Ag at a mean 2.83 Å"}, "guest_to_neighbours_A": {"Ag": [2.66, 2.67, 2.68, 2.71, 2.77, 2.83]}, "largest_move_of_the_host_A": 0.12, "guest_Bader_charge_e": -0.72, "change_in_work_function_eV": 0.2, "segregation_energy_eV": -1.24}, "change_in_work_of_separation_eV_per_guest": {"r²SCAN": -0.67, "PBEsol": -0.67, "RPBE": -0.52}, "at_this_coverage": {"r²SCAN": {"J_m2": -0.14, "percent_of_the_clean_work": -8.6}}, "agreement": "The methods agree on the sign. In r²SCAN, PBEsol and RPBE it lowers the work of this parting, which isn't the easiest. They span 0.15 eV, or 22% of the largest."}}, "structure": {"about": "The lowest form at the boundary, relaxed in r²SCAN, in Å, from the guest outwards. The boundary is normal to z.", "cell": [[8.21, 0.0, 0.0], [0.0, 9.179, 0.0], [0.0, 0.0, 27.25]], "atoms": "S 0.00 0.00 0.00; Ag 0.93 -0.64 -2.32; Ag -0.91 -0.68 2.39; Ag -0.95 2.14 1.26; Ag 1.20 -2.17 1.11; Ag -1.23 -2.24 -1.14; Ag 1.01 2.45 -0.95; Ag 2.79 0.19 -0.43; Ag -2.82 0.11 0.50; Ag -1.11 1.25 -2.99; Ag 1.18 1.10 3.16; Ag -3.23 -0.54 -2.23; Ag 3.27 -0.64 2.26; Ag -2.92 -2.49 1.38; Ag 3.06 -2.42 -1.27; Ag -3.29 2.17 -1.23; Ag 3.31 2.19 1.34; Ag -1.13 -1.51 -4.01; Ag 2.93 1.26 -3.09; Ag -0.49 -4.39 0.45; Ag -2.94 1.18 3.19; Ag 1.19 -1.62 4.06; Ag 0.90 -3.37 -3.01; Ag 1.09 3.77 2.47; Ag -1.07 3.98 -2.18; Ag -0.85 -3.43 3.15; Ag 0.94 0.31 -4.97; Ag 0.92 3.05 -3.96; Ag -0.92 0.23 5.05; Ag 2.46 -4.53 0.37; Ag -0.97 2.97 4.13; Ag 2.99 -1.54 -4.04; Ag -2.98 -1.62 4.10; Ag -2.90 3.96 2.20; Ag -3.13 -4.37 -0.53; Ag 2.98 4.01 -2.27; Ag -3.12 -3.32 -3.13; Ag 3.13 -3.45 3.03; Ag -3.15 0.32 -4.94; Ag -3.14 3.06 -3.99; Ag 3.19 0.24 5.01; Ag 3.23 3.00 4.12; Ag -1.09 2.12 -5.82; Ag 1.11 2.08 5.93; Ag 0.95 -2.46 -5.84; Ag -0.93 -2.53 5.91; Ag -1.08 -4.28 -4.94; Ag 1.13 -4.35 5.08; Ag 3.02 2.13 -5.83; Ag -1.08 -0.62 -6.80; Ag 1.13 -0.70 6.84; Ag -2.99 2.07 5.97; Ag -3.13 -2.45 -5.87; Ag 3.18 -2.54 5.91; Ag 3.00 -4.28 -4.93; Ag -2.99 -4.34 4.99; Ag 3.03 -0.62 -6.79; Ag -3.01 -0.69 6.84; Ag 0.99 1.21 -7.71; Ag 0.98 3.95 -6.74; Ag -0.95 1.15 7.80; Ag -0.96 3.92 6.87; Ag -3.12 1.21 -7.70; Ag -3.13 3.96 -6.74; Ag 3.14 1.16 7.75; Ag -1.07 -3.39 -7.71; Ag 3.17 3.91 6.88; Ag 1.10 -3.43 7.81; Ag 0.99 -1.55 -8.60; Ag -0.96 -1.61 8.63; Ag 3.03 -3.38 -7.66; Ag -3.01 -3.44 7.79; Ag -1.06 3.02 -8.55; Ag 1.07 3.00 8.69; Ag -3.10 -1.55 -8.62; Ag 3.15 -1.62 8.70; Ag 3.05 3.01 -8.60; Ag 1.12 0.24 9.58; Ag -1.04 0.30 -9.58; Ag -3.01 3.00 8.71; Ag 3.06 0.28 -9.55; Ag -3.08 0.25 9.57; Ag 1.05 -4.32 -9.48; Ag -0.98 -4.32 9.66; Ag 0.96 2.09 -10.51; Ag -1.03 -2.42 -10.51; Ag -0.99 2.14 10.60; Ag -3.14 -4.32 -9.48; Ag 1.01 -2.52 10.60; Ag 3.13 -4.34 9.64; Ag -3.04 2.09 -10.50; Ag 3.07 -2.51 -10.41; Ag 3.11 2.06 10.49; Ag -1.00 -0.54 11.22; Ag -2.98 -2.53 10.59; Ag 1.00 -0.66 -11.35; Ag -3.06 -0.66 -11.35; Ag -1.03 4.07 -11.14; Ag 3.12 -0.76 11.46; Ag 1.03 3.92 11.44; Ag 3.07 3.84 -11.38; Ag -3.02 3.91 11.44; Ag 1.13 1.05 12.37; Ag 3.10 1.15 -12.29; Ag -3.15 1.06 12.37; Ag 1.13 -3.54 -12.28; Ag -1.02 0.67 -12.81; Ag -3.15 -3.53 -12.28; Ag 3.10 -3.44 12.38; Ag 0.49 -1.54 13.24; Ag 3.09 -1.49 -13.02; Ag 0.49 3.05 -13.15; Ag -1.02 -3.92 12.90; Ag -2.53 -1.54 13.23; Ag -2.53 3.05 -13.14; Ag 3.09 3.10 13.11"}, "run_times": ["relaxations with the learned potential PET-MAD, which propose the guest's sites, 3 runs (108 to 116 atoms): 76 to 344 s each on 16 vCPUs (AMD EPYC).", "r²SCAN relaxation, 17 runs (108 to 117 atoms): 100 to 397 s each on 8 vCPUs (AMD EPYC).", "r²SCAN single point, with a search for lower electronic states, in the DFT code, 12 runs (108 to 117 atoms): 31 to 48 s each on one H200.", "PBEsol stresses of the perfect crystal, for its lattice, in the DFT code (1 atoms): 7 s on 16 vCPUs (AMD EPYC).", "PBEsol single point, with a search for lower electronic states, in the DFT code, 6 runs (108 to 117 atoms): 17 to 29 s each on one H200.", "RPBE stresses of the perfect crystal, for its lattice, in the DFT code (1 atoms): 5 s on 16 vCPUs (AMD EPYC).", "RPBE single point, with a search for lower electronic states, in the DFT code, 6 runs (108 to 117 atoms): 14 to 28 s each on one H200.", "r²SCAN single point, with a search for lower electronic states, in the DFT code, 3 runs (116 atoms): 36 to 42 s each on one H100.", "PBEsol single point, with a search for lower electronic states, in the DFT code (116 atoms): 19 s on one H100.", "RPBE single point, with a search for lower electronic states, in the DFT code (116 atoms): 19 s on one H100.", "r²SCAN relaxation, 4 runs (116 to 117 atoms): 76 to 115 s each on 16 vCPUs (AMD EPYC).", "r²SCAN relaxation, 2 runs (116 to 117 atoms): 14 s each on one H200."]}